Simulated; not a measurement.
{"solid": "PtF4", "about": "A crystal that was tested as a rival to conductors in their atomic layer deposition. It may be unstable, or no solid at these temperatures. It was relaxed from a database's structure, with no shaking. No other forms were searched, so this needn't be the lowest or the usual one.", "method": "Plane-wave PAW DFT, with no Hubbard U or spin–orbit coupling. rev-vdW-DF2 made the structures, and the other functionals are single points on those. Each energy had a search for lower electronic states, and is extrapolated to no smearing. optB88-vdW is close kin to rev-vdW-DF2, so their agreement shows little, and RPBE has no dispersion, which leaves layered and molecular crystals strained or unbound. Every functional's thermal terms come from rev-vdW-DF2's harmonic phonons (by phonopy), at a fixed volume, with no electronic, magnetic or configurational entropy. Melting, sublimation and other changes of phase are ignored.", "lab_check": "This sort of solid hasn't been checked against measurements here.", "formation_in_eV_an_atom": {"from": "solid Pt and F₂ as an ideal gas at 1 bar", "static_energy": {"rev-vdW-DF2": -1.303, "r²SCAN+rVV10": -1.46, "optB88-vdW": -1.377, "RPBE": -1.145}, "agreement_on_that": "The methods agree on the sign, and range over 0.31 eV an atom, or 24% of their mean.", "enthalpy_at_298_K": {"rev-vdW-DF2": -1.285, "r²SCAN+rVV10": -1.442, "optB88-vdW": -1.359, "RPBE": -1.127}, "free_energy_at_200_°C": {"rev-vdW-DF2": -0.968, "r²SCAN+rVV10": -1.125, "optB88-vdW": -1.043, "RPBE": -0.811}, "free_energy_at_300_°C": {"rev-vdW-DF2": -0.903, "r²SCAN+rVV10": -1.06, "optB88-vdW": -0.978, "RPBE": -0.746}, "free_energy_at_400_°C": {"rev-vdW-DF2": -0.839, "r²SCAN+rVV10": -0.996, "optB88-vdW": -0.914, "RPBE": -0.682}}, "in_rev-vdW-DF2": {"space_group": "Fdd2 (43)", "volume_in_Å³_an_atom": 12.93, "shortest_distances_in_Å": {"F–F": 2.76, "F–Pt": 1.892}, "structure": {"cell": {"a_Å": 5.608, "b_Å": 5.485, "c_Å": 6.707, "alpha": 53.635, "beta": 51.964, "gamma": 74.401}, "fractional_positions": "Pt 0.2485 0.2485 0.2515; Pt 0.9985 0.9985 0.0015; F 0.4275 0.0169 0.7458; F 0.0169 0.4275 0.8099; F 0.0182 0.9543 0.3073; F 0.9543 0.0182 0.7202; F 0.5298 0.9427 0.2957; F 0.9427 0.5298 0.2318; F 0.5042 0.4401 0.8225; F 0.4401 0.5042 0.2331"}, "phonons": {"atoms_in_the_supercell": 40, "highest_in_cm⁻¹_with_no_LO–TO_splitting": 641, "zero_point_energy_in_eV_an_atom": 0.056, "entropy_at_298_K_in_J/K_a_mole_of_formula_units": 122.5}}, "Kohn–Sham_gap_in_eV_on_the_k-mesh,_which_can_miss_the_band_edges_or_a_crossing": {"rev-vdW-DF2": 1.29, "r²SCAN+rVV10": 1.73, "optB88-vdW": 1.32, "RPBE": 1.34}, "doubts": ["Some of these results are doubtful; see the notes after them."], "notes_on_the_results": {"doubts": ["0.3% of its modes are imaginary, down to 36i cm⁻¹, so either this structure would distort or the supercell or its k-mesh is too small. They count as 50 cm⁻¹, which makes its entropy doubtful."]}, "run_times": ["rev-vdW-DF2 relaxation of a crystal (10 atoms): 14 s on 16 vCPUs (AMD EPYC).", "rev-vdW-DF2 single point, with a search for lower electronic states (10 atoms): 14 s on 16 vCPUs (AMD EPYC).", "r²SCAN+rVV10 single point, with a search for lower electronic states (10 atoms): 17 s on 16 vCPUs (AMD EPYC).", "optB88-vdW single point, with a search for lower electronic states (10 atoms): 15 s on 16 vCPUs (AMD EPYC).", "RPBE single point, with a search for lower electronic states (10 atoms): 9 s on 16 vCPUs (AMD EPYC).", "rev-vdW-DF2 forces for phonopy's finite displacements, in the DFT code (40 atoms): 47 s on 16 vCPUs (AMD EPYC)."]}